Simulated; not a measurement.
{"reaction": "Ir(Me-amd)(CO) + NH3 → IrH(Me-amd)(NH2)(CO)", "what": "Oxidative addition in the gas: the metal inserts into the N–H bond of NH3.", "abbreviations": {"Me-amd": "N,N'-dimethylacetamidinate, C4H9N2"}, "about": "One reaction of two uncharged molecules in the gas. The first is a precursor for atomic layer or chemical vapour deposition, a fragment of one or the product of its earlier exchanges, and the other a co-reactant, etchant, by-product or radical that it may meet. Such reactions run where doses overlap, and are only analogues of those on a surface. The reaction was listed by rule, so the same pair may react faster in another way, and its molecules may never have been made. Each is taken as a monomer, though some, such as BH3 and many of Al's, dimerise. Formulas show which atoms are joined, and no multiple bonds.", "method": {"program": "PySCF 2.15.1, in Gaussian basis sets with density fitting. Elements beyond Kr have scalar-relativistic core potentials, and lighter ones no relativity.", "search": "The learned potential OrbMol-v2 searched each molecule's shapes, conformers and spins. It sought the path from random guesses with the bonds half made, and by drawing the free molecules together, and followed each saddle down on both sides. Isomers of one complex are taken to interconvert freely.", "structures": "The lowest few forms of each molecule and the lowest path's saddles were relaxed in ωB97X-D3(BJ), in def2-TZVP with def2-SVP on C and H. So were that path's intermediates, and the reactants' complex and the deepest one where the potential binds them by over 34 kJ/mol, in one whole spin. That functional also gave the harmonic vibrations (by finite differences), the dipoles, the Mayer bond orders and the Hirshfeld charges, whose free atoms are spherical, spin-restricted Hartree–Fock ones.", "energies": "Single points on those structures in def2-TZVPD, with no counterpoise correction. ωB97M-V is the main method, and each molecule has the spin that is lowest in it. Open shells are unrestricted, and so is a singlet saddle, pair's complex or molecule with a partly filled d shell, where ωB97X-D3(BJ) finds that lower. Those states were tested for stability only in that functional, from which the others start. The d⁰ molecules of Cr, Ru and Os were tested too, unless a doubt says otherwise, but are taken as open shells only where all four functionals prefer that by 8 kJ/mol or more, since exact exchange favours it. Other singlet molecules are restricted and untested. r²SCAN has no exact exchange, and usually puts barriers too low. Spin–orbit coupling is left out, but for the levels of free O, OH and halogen atoms, which are from separate first-order PBE0 runs in our DFT code.", "thermal_terms": "Ideal gases at 1 bar, of rigid rotors with unscaled harmonic vibrations, each in one conformer. The entropy of modes under about 100 cm⁻¹ is damped by Grimme's formula. All the methods share these terms.", "rates": "Transition-state theory from the free reactants over each saddle, with Eckart's tunnelling. That is in series with their meeting, as hard spheres 5 Å across, and with the products' parting, by detailed balance with such a meeting (or for a single product, with its falling apart at kT/h). They're forward rates, in the limit of high pressure, with any complex in a steady state. An error of 10 kJ/mol changes one eightfold at 300 °C. The shared entropies' error can be tenfold too, and isn't in the spread."}, "known_errors": ["Against measurements on small molecules, ωB97M-V missed three of our five marks. Its reaction enthalpies are off by 7 kJ/mol on average (8%) in 27 cases with no transition metal, which passed, and by 20 (24%) in 14 with one, which missed. Its 16 rates of abstraction are off threefold on average, which passed. Its 12 other rates are off twentyfold, and their changes between like cases by 106%, which missed. The worst are its only two of transition metals: Ti(NMe2)4 with NH3 is ten million times too slow, for no known reason, and Fe(CO)4 with H2, which changes spin, 20,000 times too fast. Its 20 activation energies are off by 7 kJ/mol (42%), which missed. In that order CCSD(T), which lacks that Ti case, is off by 6%, 16%, elevenfold, eightfold and 21%. Four more cases have no calculated rate. Nearly all the rates are of silanes and germanes, and none is of Mo, W, Ru, Rh or Ir, nor of an exchange between centres, a silylation, an addition to an oxo or a transfer of O.", "In 47 random cases with a rate, most of them small, a separate search from other random starts gave one over ten times higher in 1 (2%), by 300,000 times, and over ten times lower in 2.", "DFT refines only the potential's lowest saddle for a stage, unless that fails. "], "molecules": {"Ir(Me-amd)(CO)": {"spin": "singlet", "charges_e": ["Ir +0.06"], "dipole_D": 4.71, "symmetry_number": 1}, "NH3": {"spin": "singlet", "reacting_bonds": ["N–H 1.01 Å, order 1.00"], "charges_e": ["N -0.33"], "dipole_D": 1.7, "symmetry_number": 3}, "IrH(Me-amd)(NH2)(CO)": {"spin": "singlet", "reacting_bonds": ["Ir–N 1.95 Å, order 1.06", "Ir–H 1.55 Å, order 0.94"], "charges_e": ["Ir +0.21"], "dipole_D": 3.61, "symmetry_number": 1}}, "the_parted_bond_in_the_product": "N–H 3.08 Å, order 0.04", "reaction_enthalpy_at_298_K_kJ_mol": {"ωB97M-V": -123.9, "PW6B95-D3(BJ)": -115.5, "PBE0-D3(BJ)": -128.4, "r²SCAN-D4": -141.3, "range": "25.8 kJ/mol, 20% of their mean size", "signs": "agree"}, "of_which_zero_point_kJ_mol": 4.0, "reaction_entropy_at_298_K_J_mol_K": -163.8, "ωB97M-V_reaction_free_energy_at_1_bar_kJ_mol": {"100 °C": -62.7, "200 °C": -46.4, "300 °C": -30.4, "400 °C": -14.6}, "paths": [{"whole_spin": "singlet", "tries": 264, "path": "The lowest found. A lower one may exist.", "stages": [{"saddle_between": "the reactants' complex and the product, by descents on the potential, whose saddle is like this one", "imaginary_mode_cm-1": "1030i", "enthalpy_over_the_free_reactants_at_298_K_kJ_mol": {"ωB97M-V": -48.4, "PW6B95-D3(BJ)": -45.4, "PBE0-D3(BJ)": -59.1, "r²SCAN-D4": -69.7, "range": "24.3 kJ/mol, 44% of their mean size", "signs": "agree"}, "of_which_zero_point_kJ_mol": -2.9, "entropy_at_298_K_J_mol_K": -157.0, "parting": ["N–H 1.51 Å, order 0.36"], "forming": ["Ir–N 2.06 Å, order 0.69", "Ir–H 1.60 Å, order 0.72"], "charge_on_the_first_reactants_atoms_e": 0.03, "structure_Å": "Ir 0.00 0.00 0.00; C 1.11 -2.75 -1.57; H 0.43 -3.25 -2.28; H 1.76 -3.52 -1.11; H 1.77 -2.08 -2.15; N 0.40 -1.97 -0.58; C -0.34 -2.49 0.39; C -0.56 -3.96 0.58; H -1.16 -4.18 1.47; H 0.41 -4.48 0.66; H -1.08 -4.37 -0.30; N -0.84 -1.51 1.13; C -1.80 -1.60 2.19; H -1.53 -0.90 3.00; H -2.81 -1.33 1.85; H -1.84 -2.62 2.63; C -0.57 1.52 0.84; O -0.95 2.46 1.40; N 1.20 0.98 -1.36; H 1.15 1.97 -1.54; H 1.43 0.49 -2.22; H -0.28 0.71 -1.40"}], "lowest_complexes_found": [{"what": "the reactants' complex", "enthalpy_over_the_free_reactants_at_298_K_kJ_mol": {"ωB97M-V": -162.2, "PW6B95-D3(BJ)": -157.6, "PBE0-D3(BJ)": -166.6, "r²SCAN-D4": -163.6, "range": "9.0 kJ/mol, 6% of their mean size", "signs": "agree"}, "entropy_at_298_K_J_mol_K": -156.3, "parting": ["N–H 1.02 Å, order 0.97"], "forming": ["Ir–N 2.12 Å, order 0.52", "Ir–H 2.65 Å, order 0.00"], "charge_on_the_first_reactants_atoms_e": -0.29}]}], "rates": {"°C": [100, 200, 300, 400], "log10_rate_constant_cm3_per_molecule_and_s": {"ωB97M-V": [-9.3, -9.5, -10.0, -10.4], "PW6B95-D3(BJ)": [-9.3, -9.6, -10.2, -10.6], "PBE0-D3(BJ)": [-9.3, -9.2, -9.4, -9.7], "r²SCAN-D4": [-9.3, -9.2, -9.2, -9.3], "range": [0.0, 0.4, 1.0, 1.3]}, "ωB97M-V_log10_chance_per_collision": [0.0, -0.3, -0.8, -1.3], "ωB97M-V_limited_at_300_°C_by": "a saddle", "ωB97M-V_tunnelling_factor_at_the_highest_saddle": [1.0, 1.0, 1.0, 1.0]}, "doubts": ["A single product has to lose its energy in collisions, so at a reactor's low pressure the rate can be far lower, or the product may fall apart in another way.", "Some of these results are doubtful; see the notes after them."], "notes_on_the_results": {"doubts": ["Its highest saddle lies below the free reactants in electronic energy, where transition-state theory overstates the rate. No barrier was sought on the way into the complex before it."]}, "run_times": ["search over shapes, conformers and spins, with the learned potential OrbMol-v2, 3 runs (4 to 22 atoms): 12 to 170 s each on 4 vCPUs (AMD EPYC).", "ωB97X-D3(BJ) relaxations and vibrations, and single points in four functionals, in PySCF (18 atoms): 2,534 s on 8 vCPUs (AMD EPYC).", "ωB97X-D3(BJ) relaxations and vibrations, and single points in four functionals, in PySCF (4 atoms): 16 s on 4 vCPUs (AMD EPYC).", "ωB97X-D3(BJ) relaxations and vibrations, and single points in four functionals, in PySCF (22 atoms): 2,180 s on 16 vCPUs (AMD EPYC).", "search for a reaction's path, with the learned potential OrbMol-v2, 3 runs (22 atoms): 645 to 803 s each on 16 vCPUs (AMD EPYC).", "ωB97X-D3(BJ) saddle search and vibrations, and single points in four functionals, in PySCF (22 atoms): 1,302 s on 16 vCPUs (AMD EPYC).", "ωB97X-D3(BJ) relaxation of a complex, its vibrations, and single points in four functionals, in PySCF (22 atoms): 2,075 s on 16 vCPUs (AMD EPYC)."]}